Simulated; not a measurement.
{"series": "Adsorption of the hydrogen halides on Si(100)-(2×1), with one Br on each dimer atom", "what_changes": "the halogen", "about": "These values are gathered from the members' own records, and the series may have further members that aren't given here. A pair of members is compared in the methods that have both. The methods disagree on it if two put it in opposite orders, each by more than any stated margin, and it's otherwise too close to tell if one is within that margin. Signs are counted likewise. A percentage is null where the mean size is within the margin. Agreement between methods doesn't show that they're right.", "quantities": [{"quantity": "adsorption energy, in eV", "methods_and_checks": ["Plane-wave PAW DFT, with one adsorbate in a periodic slab's cell. A learned potential proposed the poses, r²SCAN+rVV10 relaxed the best, and the other functionals took its lowest structure, which they relaxed again on metals and left as it was elsewhere, so another form may be lower in them. Each value is for the lowest structure found in which the adsorbate stays whole, counted from the clean slab and the free adsorbate, and is negative for binding. A member that reacted in every start, or in effect in its lowest structure, is missing. Reactions weren't searched for and no barrier was calculated, so a member with no remark on a lower product may be only metastable too. Members can also differ in their cell, as each one's coverage shows, and unlike surfaces in their slab's thickness and in how fully they're ended."], "members": [{"member": "HF", "note": "0.8 per nm²; hydrogen-bonded, reaching below the outermost atoms; its class is unchecked against measurements", "r²SCAN+rVV10": -0.25, "rev-vdW-DF2": -0.16, "RPBE-D3": -0.01, "HSE06-D3": -0.12, "ωB97M-V": -0.25}, {"member": "HCl", "note": "0.8 per nm²; no bond to the surface; its class is unchecked against measurements", "r²SCAN+rVV10": -0.2, "rev-vdW-DF2": -0.16, "RPBE-D3": -0.18, "HSE06-D3": -0.19, "ωB97M-V": -0.19}, {"member": "HBr", "note": "0.8 per nm²; no bond to the surface; its class is unchecked against measurements", "r²SCAN+rVV10": -0.21, "rev-vdW-DF2": -0.17, "RPBE-D3": -0.19, "HSE06-D3": -0.22, "ωB97M-V": -0.21}], "agreement": {"margin": 0.05, "all methods": {"on_each_member's_sign": {"agree": 2, "disagree": 0, "too_close_to_tell": 1}, "on_each_pair's_order": {"agree": 0, "disagree": 1, "too_close_to_tell": 2}}, "rev-vdW-DF2 against r²SCAN+rVV10": {"on_each_member's_sign": {"agree": 3, "disagree": 0}, "on_each_pair's_order": {"agree": 0, "disagree": 0, "too_close_to_tell": 3}, "mean_difference": 0.0567, "mean_absolute_difference_as_percent_of_the_mean_size": 25.8, "mean_absolute_difference_in_changes_between_members_as_percent_of_their_mean_size": null}, "RPBE-D3 against r²SCAN+rVV10": {"on_each_member's_sign": {"agree": 2, "disagree": 0, "too_close_to_tell": 1}, "on_each_pair's_order": {"agree": 0, "disagree": 0, "too_close_to_tell": 3}, "mean_difference": 0.0933, "mean_absolute_difference_as_percent_of_the_mean_size": 42.4, "mean_absolute_difference_in_changes_between_members_as_percent_of_their_mean_size": null}, "HSE06-D3 against r²SCAN+rVV10": {"on_each_member's_sign": {"agree": 3, "disagree": 0}, "on_each_pair's_order": {"agree": 0, "disagree": 0, "too_close_to_tell": 3}, "mean_difference": 0.0433, "mean_absolute_difference_as_percent_of_the_mean_size": 22.7, "mean_absolute_difference_in_changes_between_members_as_percent_of_their_mean_size": null}, "ωB97M-V against r²SCAN+rVV10": {"on_each_member's_sign": {"agree": 3, "disagree": 0}, "on_each_pair's_order": {"agree": 0, "disagree": 0, "too_close_to_tell": 3}, "mean_difference": 0.00333, "mean_absolute_difference_as_percent_of_the_mean_size": 1.5, "mean_absolute_difference_in_changes_between_members_as_percent_of_their_mean_size": null}}}]}